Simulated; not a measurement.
{"property": "local vibrational modes of a defect", "host": "zinc-blende GaP", "formula": "GaP", "defect": "N on a site of P paired with S on a site of P", "symbol": "N_P–S_P", "charge": "+1", "space_group_of_the_host": "F-43m", "series": ["Local modes of N on a site of P paired with another defect, in zinc-blende GaP", "Local modes of N_P–S_P in zinc-blende GaP, by charge", "Local modes of N_P–S_P(+1) across hosts"], "method": "Every value is calculated by DFT, and not measured, in the plane-wave PAW program VASP 6.6.1, and is in the meta-GGA r²SCAN unless it's under another method's name. The cell has 64 sites, on the lattice of r²SCAN in our DFT code, with a shifted 2×2×2 k-mesh, a cutoff of 500 eV and the PAW files Ga_d_GW, N_GW_new, P_GW and S_GW. Its charge has a uniform background, and its forces no correction for that. Each run began with a rough one in PBEsol, from neutral atoms, whose mismatch in charge can set off a BRMIX warning there. The form and spin that it starts from were the lowest at this charge in HSE06, in a search of many sites, shapes and spins in our DFT code, on an earlier build, in which this charge is stable for some Fermi levels. That leaves out states whose carrier spreads into the host's bands. Such a search misses a lower form in about 4% of cases. r²SCAN relaxed that start, and moved the light atom (N#1) by ±0.02 Å along three axes. The other force constants began as the perfect supercell's in r²SCAN, with guessed springs for new bonds. Those that a local mode needs were then calculated, by further moves along it, until at least 95% of it lay along calculated moves. That analysis is by our own code. To compare methods, r²SCAN, the screened hybrid HSE06 and the GGAs PBEsol and RPBE were each set to relax the defect in a cell of 64 sites with one k-point, and to move it there along the highest of those modes, up to three (only the highest of a degenerate set), allowing for a small change in their shape. All keep that one lattice. Each method's own would change its values. There is no dispersion term, spin–orbit coupling, temperature or zero-point expansion of the lattice.", "lab_check": "For modes of heavier atoms, r²SCAN passed a check against 45 measured lines in semiconductors, with none in an oxide. It found no mode for one. Its harmonic values of the rest were 2.0% off on average and 9% at worst, and its changes between defects in one host were 8% off, with the right sign in 269 of the 270 that were over 3%. HSE06 was about 2% off, and PBEsol and RPBE 3 to 4% too low. Over both H and heavier atoms, 45 isotope shifts were 4.6% off. Most of the measured lines were read in abstracts, reviews and tables, and no mode in a gap of the host's bands was among them.", "known_error": "No larger cell was tried in this host. In silicon, a cell of this size with this k-mesh mostly gave wavenumbers up to 3% lower than one of 216 sites, and another structure for H beside Pt or Ag. Harder PAW files at 950 eV changed 115 defects' modes by 0.5% on average and 7% at most. Moving every atom changed three defects' by at most 0.2%. A mode near a band's edge can count as local in one cell and not in another, and one can be missed if it's weakly localised, above all in a gap, or if it lies mostly on a displaced neighbour. Under 1,000 cm⁻¹ HSE06's values, which come from its forces, are now and then rough. ", "definitions": "A local mode here lies outside the perfect crystal's phonon bands (over 1% above their top, or in a gap and 2.5% clear of them), and has at least 30% of its kinetic energy on the light atoms and their neighbours. The defect's other atoms may have modes of their own, which are given apart, and only where they were calculated and lie over 2% above the bands. The point group is that of the atoms within about 3 Å of the defect, to 0.05 Å. Modes that it makes degenerate are given as one, at their mean, since the cell's shape and its k-points can split them, and can lower the point group too. Wavenumbers are harmonic unless they're called anharmonic, and are for each element's commonest isotope. Whether a mode shows in infrared absorption or Raman scattering isn't calculated. A light atom's force constants and own wavenumbers are with every other atom held, along its three principal axes, and aren't lines of a spectrum. Its quartiles are those of the wavenumbers among which its kinetic energy along that axis is shared once all atoms move. Inside the host's bands these are rough, since they rest mostly on the perfect crystal's force constants, and are no sharp lines. A small v is a vacancy.", "structure_in_r²SCAN": {"shape": "One N lies on a 4-fold site of P, with 4 Ga at 2.02 to 2.09 Å. One S lies on a 4-fold site of P, with 4 Ga at 2.43 to 2.53 Å. Those two atoms are 3.79 Å apart.", "point_group": "Cs", "atoms_Å": {"N#1": "0.000 0.000 0.000", "Ga#2": "1.126 -1.251 1.126", "Ga#3": "-1.205 1.195 1.190", "Ga#4": "1.190 1.195 -1.204", "Ga#5": "-1.211 -1.200 -1.211", "S#6": "2.679 0.004 2.679"}, "largest_force_left_eV/Å": 0.008}, "electrons_in_r²SCAN": {"net_spin_μB": 0, "least_gap_within_one_spin_at_the_k_point_eV": 1.93, "energies_of_other_net_spins_above_it_unrelaxed_with_64_sites_and_one_k_point_eV": {"2 μB": 1.97}}, "top_of_the_host's_phonon_bands_in_r²SCAN": "398 cm⁻¹, from the force constants of a perfect cell of 216 sites. Those lack the long-range field of the longest longitudinal optical waves, which may lie higher, or in a gap. Without that field a gap among the optical bands can also close, and a mode in it then isn't listed.", "local_modes": [{"r²SCAN_wavenumber_cm⁻¹": 508, "degeneracy": 1, "lies": "28% above the host's phonon bands", "shares_of_its_kinetic_energy": {"N#1": 0.92, "Ga#2": 0.04}, "moves_for_a_longest_of_1": {"N#1": "-0.44 0.78 -0.44", "Ga#2": "0.04 -0.07 0.04"}, "changes_of_bonds_with_those_moves": {"N#1–Ga#2": 1.06, "N#1–Ga#4": -0.48, "N#1–Ga#3": -0.48}, "direction_of_N#1's_move": "16° from a ⟨111⟩ direction", "isotopes_in_r²SCAN": [{"change": "¹⁵N in place of ¹⁴N at N#1", "wavenumber_cm⁻¹": 493, "shift_cm⁻¹": -15.7}], "by_method_with_64_sites_and_one_k_point_cm⁻¹": {"r²SCAN": 510, "HSE06": 512, "PBEsol": 491, "RPBE": 498}, "methods'_range_as_%_of_their_mean": 4.1}, {"r²SCAN_wavenumber_cm⁻¹": 477, "degeneracy": 1, "lies": "20% above the host's phonon bands", "shares_of_its_kinetic_energy": {"N#1": 0.91}, "moves_for_a_longest_of_1": {"N#1": "0.71 0.00 -0.71", "Ga#3": "-0.04 0.01 0.04", "Ga#4": "-0.04 -0.01 0.04"}, "changes_of_bonds_with_those_moves": {"N#1–Ga#4": -0.87, "N#1–Ga#3": 0.87}, "direction_of_N#1's_move": "0° from a ⟨110⟩ direction", "isotopes_in_r²SCAN": [{"change": "¹⁵N in place of ¹⁴N at N#1", "wavenumber_cm⁻¹": 463, "shift_cm⁻¹": -14.5}], "by_method_with_64_sites_and_one_k_point_cm⁻¹": {"r²SCAN": 485, "HSE06": 484, "PBEsol": 468, "RPBE": 473}, "methods'_range_as_%_of_their_mean": 3.6}, {"r²SCAN_wavenumber_cm⁻¹": 459, "degeneracy": 1, "lies": "15% above the host's phonon bands", "shares_of_its_kinetic_energy": {"N#1": 0.9}, "moves_for_a_longest_of_1": {"N#1": "0.55 0.62 0.55", "Ga#5": "-0.03 -0.03 -0.03"}, "changes_of_bonds_with_those_moves": {"N#1–Ga#2": -0.25, "N#1–Ga#4": -0.38, "N#1–Ga#3": -0.38, "N#1–Ga#5": 1.06}, "direction_of_N#1's_move": "3° from a ⟨111⟩ direction", "isotopes_in_r²SCAN": [{"change": "¹⁵N in place of ¹⁴N at N#1", "wavenumber_cm⁻¹": 445, "shift_cm⁻¹": -13.8}], "by_method_with_64_sites_and_one_k_point_cm⁻¹": {"r²SCAN": 468, "HSE06": 471, "PBEsol": 455, "RPBE": 458}, "methods'_range_as_%_of_their_mean": 3.5}], "light_atoms_in_r²SCAN": [{"atom": "N#1", "neighbours_Å": {"Ga#2": 2.025, "Ga#4": 2.073, "Ga#3": 2.073, "Ga#5": 2.091}, "principal_axes": [{"axis": "-0.44 0.78 -0.44", "force_constant_eV/Å²": 12.5, "own_wavenumber_cm⁻¹": 492, "quartiles_cm⁻¹": [510, 510, 510]}, {"axis": "0.71 0.00 -0.71", "force_constant_eV/Å²": 11.0, "own_wavenumber_cm⁻¹": 462, "quartiles_cm⁻¹": [480, 480, 480]}, {"axis": "0.56 0.62 0.55", "force_constant_eV/Å²": 10.2, "own_wavenumber_cm⁻¹": 444, "quartiles_cm⁻¹": [460, 460, 460]}]}], "bonds_by_method_with_64_sites_and_one_k_point_Å": {"mean from N#1 to Ga#2, Ga#4, Ga#3 and Ga#5": {"r²SCAN": 2.065, "HSE06": 2.06, "PBEsol": 2.06, "RPBE": 2.07}}, "host_crystal": {"primitive_cell_Å": ["2.7260 -2.7260 0.0000", "-2.7260 0.0000 -2.7260", "2.7260 2.7260 0.0000"], "supercell_matrices": {"64 sites": [[-2, -4, -2], [-2, 0, 2], [-2, 0, -2]]}}, "run_times": ["r²SCAN relaxation, force constants and local modes, in VASP, in the small cell, on a 2×2×2 k-mesh (64 atoms): 3,089 s on 32 vCPUs (AMD EPYC).", "r²SCAN relaxation and displacements, in VASP, in the small cell (64 atoms): 749 s on 16 vCPUs (AMD EPYC).", "HSE06 relaxation and displacements, in VASP, in the small cell (64 atoms): 1,897 s on 32 vCPUs (Intel Xeon).", "PBEsol relaxation and displacements, in VASP, in the small cell (64 atoms): 339 s on 16 vCPUs (AMD EPYC).", "RPBE relaxation and displacements, in VASP, in the small cell (64 atoms): 433 s on 16 vCPUs (Intel Xeon).", "r²SCAN single point at another spin, in VASP, in the small cell (64 atoms): 221 s on 16 vCPUs (AMD EPYC)."]}